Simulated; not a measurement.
{"step": "Pt(Cp)* → Pt* + (Cp)*", "abbreviations": {"Cp": "cyclopentadienyl, C5H5"}, "face": "Pt(111)", "method": "r²SCAN+rVV10 single points in two plane-wave PAW programs, our DFT code and VASP 6.6.1 (at 600 eV, mostly on its GW or hard potentials, with real-space projectors and from a rough start in RPBE), on a saddle and the minima on its two sides, as rev-vdW-DF2 made them from a learned potential's path. They share the slab of 76 atoms, the k-mesh and the smearing. Both values are without spin, so that they can be compared. rev-vdW-DF2 found no moment at the saddle, though r²SCAN may have a lower, magnetic state. The minima needn't be the lowest states of the reactants and products, and a star marks what is adsorbed. This tests the programs, and says nothing of the functional's own error.", "bonded": {"before": "Pt to 3 Pt; C to 1 Pt (×4)", "top": "Pt to 3 Pt; C to 1 Pt (×5)", "after": "Pt to 3 Pt; C to 1 Pt (×5)"}, "top_above_the_minimum_before_it_eV": {"our DFT code": 0.335, "VASP": 0.339, "difference": "0.004 eV, 1.2% of their mean size"}, "top_above_the_minimum_after_it_eV": {"our DFT code": 0.216, "VASP": 0.215, "difference": "0.001 eV, 0.5% of their mean size"}, "run_times": ["r²SCAN+rVV10 single point on a slab in our DFT code, with a search for lower electronic states, 3 runs (87 atoms): 244 to 727 s each on 16 vCPUs (AMD EPYC, Intel Xeon)."]}